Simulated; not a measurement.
{"subject": "Diffusion of O along the Σ5 (001) twist boundary of Ir (fcc)", "series": ["Solutes and the host's own atoms diffusing along the Σ5 (001) twist boundary of Ir (fcc), in which the moving element changes", "Diffusion of O along grain boundaries of Ir (fcc), in which the boundary changes", "Diffusion of O along the Σ5 (001) twist boundary of metals, in which the host changes"], "method": "Plane-wave PAW r²SCAN, at a cutoff of 570 eV, with no spin–orbit coupling, zero-point energy, tunnelling or entropy. The periodic cell has 140 sites and one defect, 8.6 Å from its images. Its size is fixed, as are the atoms at its second boundary, 13.7 Å away. The perfect crystal's cell has 108 sites, and meshes that are about as dense. A learned potential proposed the defect's forms and the hops between them, some of several atoms at once, within about 4.5 Å of the boundary. An optimiser of ours then relaxed on r²SCAN's forces the forms that might be lowest, and the forms and saddles of the lowest routes, aiming at 0.03 eV/Å, on 5 k-points and with a Gaussian smearing of 0.25 eV. Those runs had no spin. Hops in which atoms pass from site to site in a ring round the cell were left out. Each relaxed hop was traced from end to end, in steps that move no atom by more than about 1 Å, so a short one may have no points but its ends and its top. No frequencies were calculated. Each energy is a single point on 28 k-points, with a search for lower electronic states, extrapolated from a smearing of 0.15 eV. There the program solves a few k-points and interpolates to the rest, and the search's trials take a coarser mesh. The other methods are such single points on r²SCAN's deciding structures, on 28 k-points, scaled to their own volume of Ir: PBEsol (510 eV, lengths × 0.9959) and RPBE (510 eV, lengths × 1.011). Lengths, charges and moments are r²SCAN's. A route is a chain of hops that carries O on without end, at least partly along the named direction, and its migration barrier is its highest point over that defect's lowest form. Each activation energy counts from the lowest state in its own cell, so where the boundary binds the mover it can have a higher one than the crystal and still carry more. An activation energy adds the cost of forming that defect from the lowest state of O in the same cell, with the host's atoms taken from or given to the perfect crystal. O was made to travel only as an interstitial.", "known_errors": "In random cases without a gap, a second search, twice as hard and on another potential, changed the easiest direction's value by 0.03 eV on average (2% of the mean value), and by over 0.1 eV in 4 of 32, and the other direction's by 0.02 eV on average (1% of the mean value), and by over 0.1 eV in 3 of 32. In tests, mostly of metals' grain boundaries, a new search in a cell of about twice the area changed the easiest direction's value by 0.15 eV on average (8% of the mean value), and by over 0.1 eV in 7 of 12, and the other direction's by 0.13 eV on average (6% of the mean value), and by over 0.1 eV in 3 of 11. One ordered boundary or interface at 0 K isn't a real one, which is more disordered and has many routes.", "lab_check": "This sort missed its lab check, of activation energies in metals. Differences between guests in one metal were off by 0.41 eV, or 148% of their measured size. Differences between metals' self-diffusion were off by 0.50 eV, or 54% of their measured size. Most guests' measurements are of the triple product, which includes segregation, and were compared with the route's top over the guest in the perfect crystal. The median of three of our higher-energy boundaries stood for a polycrystal. Each was taken in its easiest direction, though a real polycrystal needs the harder ones too.", "clean_boundary": {"method": "r²SCAN", "crystal": "fcc", "sigma": 5, "disorientation_deg": 36.87, "energy_J_m2": 1.34, "excess_volume_A": 0.26, "work_of_separation_J_m2": 4.97, "roomiest_hole_radius_A": 2.02, "roomiest_hole_radius_in_the_bulk_A": 1.92, "repeat_in_coincidence_cells": 1, "found_by": "A search of 1,067 trials on interatomic potentials, ranked by the learned PET-MAD, varied the grains' slide, the boundary's number of atoms and its repeat, at the crystal's composition. r²SCAN relaxed the lowest candidates, and this is the lowest of those that ended soundly, or the simplest that ties with it."}, "in_the_perfect_crystal": [{"defect": "O on a site", "searched": {"PET-MAD": {"starts": 5, "forms": 1}, "r²SCAN": {"forms": 1}}, "forms": [{"form": "A", "O": {"neighbours_A": {"Ir": [1.98, 1.98, 1.98]}, "next_atom_beyond_those_A": 2.99, "Voronoi_volume_A3": 13.6, "from_the_nearest_Ir_site_A": 1.2, "Bader_charge_e": -0.85}, "over_the_lowest_form_eV": {"r²SCAN": 0.0}}], "lowest_form_over_the_lowest_state_of_O_here_eV": {"r²SCAN": 0.0, "PBEsol": 0.0, "RPBE": 0.0}}, {"defect": "O as an interstitial", "searched": {"PET-MAD": {"starts": 23, "forms": 2, "paths": 8}, "r²SCAN": {"forms": 2, "paths": 2}}, "forms": [{"form": "A", "O": {"neighbours_A": {"Ir": [1.94, 1.94, 1.94, 1.94]}, "next_atom_beyond_those_A": 3.19, "Voronoi_volume_A3": 10.7, "Bader_charge_e": -0.95}, "over_the_lowest_form_eV": {"r²SCAN": 0.0}}, {"form": "B", "O": {"neighbours_A": {"Ir": [1.91, 1.92, 2.1, 2.11, 2.46, 2.48]}, "next_atom_beyond_those_A": 2.92, "Voronoi_volume_A3": 9.6, "Bader_charge_e": -0.93}, "over_the_lowest_form_eV": {"r²SCAN": 2.51}}], "lowest_form_over_the_lowest_state_of_O_here_eV": {"r²SCAN": 0.3, "PBEsol": 0.3, "RPBE": 0.42}, "main_hops": [{"hop": 1, "between_forms": ["A", "B"], "atoms_that_move_A": [["O", 1.28]], "O_at_the_top": {"neighbours_A": {"Ir": [1.91, 1.91, 1.91]}, "next_atom_beyond_those_A": 2.51, "Voronoi_volume_A3": 9.9, "Bader_charge_e": -0.94}, "top_over_its_two_ends_eV": {"r²SCAN": [2.56, 0.05]}, "top_over_the_lowest_form_eV": {"r²SCAN": 2.56}}], "lowest_route_in_any_direction": {"hops_in_a_repeat": 2, "repeat_A": 2.72, "highest_hop": 1, "migration_barrier_eV": {"r²SCAN": 2.56, "PBEsol": 2.35, "RPBE": 2.21}}}], "at_the_boundary": [{"defect": "O on a site", "searched": {"PET-MAD": {"starts": 36, "forms": 22}, "r²SCAN": {"forms": 8}}, "forms": [{"form": "A", "O": {"height_A": 0.32, "neighbours_A": {"Ir": [1.99, 1.99, 2.14]}, "next_atom_beyond_those_A": 2.77, "Voronoi_volume_A3": 14.6, "from_the_nearest_Ir_site_A": 1.1, "Bader_charge_e": -0.87}, "over_the_lowest_form_eV": {"r²SCAN": 0.0}}, {"form": "B", "O": {"height_A": 0.32, "neighbours_A": {"Ir": [1.99, 1.99, 2.13]}, "next_atom_beyond_those_A": 2.77, "Voronoi_volume_A3": 14.6, "from_the_nearest_Ir_site_A": 1.11, "Bader_charge_e": -0.87}, "over_the_lowest_form_eV": {"r²SCAN": 0.03}}], "lowest_form_over_the_lowest_state_of_O_here_eV": {"r²SCAN": 0.0, "PBEsol": 0.04, "RPBE": 0.0}}, {"defect": "O as an interstitial", "searched": {"PET-MAD": {"starts": 136, "forms": 129, "paths": 977}, "r²SCAN": {"forms": 18, "paths": 14, "further_tops_looked_at": 17}}, "forms": [{"form": "A", "O": {"height_A": 0.0, "neighbours_A": {"Ir": [1.96, 1.97, 1.97, 1.97]}, "next_atom_beyond_those_A": 3.2, "Voronoi_volume_A3": 11.6, "Bader_charge_e": -0.94}, "over_the_lowest_form_eV": {"r²SCAN": 0.0}}, {"form": "B", "O": {"height_A": 0.0, "neighbours_A": {"Ir": [1.96, 1.97, 1.97, 1.97]}, "next_atom_beyond_those_A": 3.2, "Voronoi_volume_A3": 11.6, "Bader_charge_e": -0.94}, "over_the_lowest_form_eV": {"r²SCAN": 0.0}}, {"form": "C", "O": {"height_A": 0.03, "neighbours_A": {"Ir": [1.92, 1.97, 2.04, 2.07]}, "next_atom_beyond_those_A": 2.8, "Voronoi_volume_A3": 11.2, "Bader_charge_e": -0.93}, "over_the_lowest_form_eV": {"r²SCAN": 0.69}}, {"form": "D", "O": {"height_A": 0.03, "neighbours_A": {"Ir": [1.92, 1.97, 2.04, 2.07]}, "next_atom_beyond_those_A": 2.79, "Voronoi_volume_A3": 11.1, "Bader_charge_e": -0.93}, "over_the_lowest_form_eV": {"r²SCAN": 0.69}}, {"form": "E", "O": {"height_A": 0.03, "neighbours_A": {"Ir": [1.92, 1.97, 2.04, 2.07]}, "next_atom_beyond_those_A": 2.8, "Voronoi_volume_A3": 11.2, "Bader_charge_e": -0.93}, "over_the_lowest_form_eV": {"r²SCAN": 0.7}}, {"form": "F", "O": {"height_A": 0.03, "neighbours_A": {"Ir": [1.92, 1.97, 2.04, 2.08]}, "next_atom_beyond_those_A": 2.8, "Voronoi_volume_A3": 11.2, "Bader_charge_e": -0.93}, "over_the_lowest_form_eV": {"r²SCAN": 0.71}}], "lowest_form_over_the_lowest_state_of_O_here_eV": {"r²SCAN": 0.02, "PBEsol": 0.0, "RPBE": 0.15}, "main_hops": [{"hop": 1, "between_forms": ["A", "E"], "atoms_that_move_A": [["O", 2.06]], "O_at_the_top": {"height_A": 0.36, "neighbours_A": {"Ir": [1.96, 1.96, 2.06]}, "next_atom_beyond_those_A": 2.29, "Voronoi_volume_A3": 10.4, "Bader_charge_e": -0.91}, "top_over_its_two_ends_eV": {"r²SCAN": [1.64, 0.93]}, "top_over_the_lowest_form_eV": {"r²SCAN": 1.64}}, {"hop": 2, "between_forms": ["C", "F"], "atoms_that_move_A": [["O", 1.6]], "O_at_the_top": {"height_A": 0.01, "neighbours_A": {"Ir": [2.04, 2.05, 2.1, 2.1]}, "next_atom_beyond_those_A": 2.59, "Voronoi_volume_A3": 10.4, "Bader_charge_e": -0.94}, "top_over_its_two_ends_eV": {"r²SCAN": [0.95, 0.94]}, "top_over_the_lowest_form_eV": {"r²SCAN": 1.64}}, {"hop": 3, "between_forms": ["E", "C"], "atoms_that_move_A": [["O", 1.94]], "O_at_the_top": {"height_A": 0.29, "neighbours_A": {"Ir": [1.86, 1.89, 1.89]}, "next_atom_beyond_those_A": 2.69, "Voronoi_volume_A3": 11.7, "Bader_charge_e": -0.92}, "top_over_its_two_ends_eV": {"r²SCAN": [0.96, 0.98]}, "top_over_the_lowest_form_eV": {"r²SCAN": 1.67}}, {"hop": 4, "between_forms": ["F", "D"], "atoms_that_move_A": [["O", 1.94]], "O_at_the_top": {"height_A": 0.29, "neighbours_A": {"Ir": [1.86, 1.89, 1.89]}, "next_atom_beyond_those_A": 2.7, "Voronoi_volume_A3": 11.7, "Bader_charge_e": -0.92}, "top_over_its_two_ends_eV": {"r²SCAN": [0.97, 0.98]}, "top_over_the_lowest_form_eV": {"r²SCAN": 1.67}}], "lowest_route_along_[310]": {"hops_in_a_repeat": 5, "repeat_A": {"[310]": 6.08, "[-130]": 6.08}, "highest_hop": 4, "migration_barrier_eV": {"r²SCAN": 1.67, "PBEsol": 1.63, "RPBE": 1.42}}, "lowest_route_along_[-130]": {"hops_in_a_repeat": 5, "repeat_A": {"[310]": 6.08, "[-130]": 6.08}, "highest_hop": 4, "migration_barrier_eV": {"r²SCAN": 1.67, "PBEsol": 1.63, "RPBE": 1.42}}}], "result": {"in the perfect crystal": {"carried_in_r²SCAN_by": "O as an interstitial", "activation_energy_eV": {"r²SCAN": 2.86, "PBEsol": 2.65, "RPBE": 2.63}}, "along [310]": {"carried_in_r²SCAN_by": "O as an interstitial", "activation_energy_eV": {"r²SCAN": 1.7, "PBEsol": 1.63, "RPBE": 1.56}}, "along [-130]": {"carried_in_r²SCAN_by": "O as an interstitial", "activation_energy_eV": {"r²SCAN": 1.7, "PBEsol": 1.63, "RPBE": 1.56}}, "segregation_energy_eV_negative_if_bound": {"r²SCAN": -1.39, "PBEsol": -1.53, "RPBE": -1.32}, "easiest_top_over_the_lowest_state_in_the_perfect_crystal_eV": {"r²SCAN": 0.31, "PBEsol": 0.1, "RPBE": 0.24}, "easiest_direction_less_the_perfect_crystal_eV": {"r²SCAN": -1.17, "PBEsol": -1.03, "RPBE": -1.07}, "agreement": "The methods agree on the sign. In r²SCAN, PBEsol and RPBE the activation energy is lower along the boundary. They span 0.14 eV, or 12% of the largest.", "with_the_segregation_energy_counted": {"about": "That difference plus the segregation energy is the change in the activation energy of the flux of O, while it's dilute and in equilibrium with the perfect crystal. A strongly bound one soon fills its sites, and then gains less.", "easiest_direction_less_the_perfect_crystal_eV": {"r²SCAN": -2.56, "PBEsol": -2.55, "RPBE": -2.39}, "agreement": "The methods agree on the sign. In r²SCAN, PBEsol and RPBE that flux has a lower activation energy along the boundary. They span 0.17 eV, or 7% of the largest."}, "log10_rates": {"about": "The common logarithm of (kT/h) exp(−E/kT), per second, with that activation energy as E. The prefactor is assumed, and entropies and correlation are left out, so it may be off by a few powers of ten.", "at_100_C": {"easiest direction": {"r²SCAN": -10.1, "PBEsol": -9.1, "RPBE": -8.2, "spread": 1.9}, "perfect crystal": {"r²SCAN": -25.7, "PBEsol": -22.9, "RPBE": -22.6, "spread": 3.1}}, "at_400_C": {"easiest direction": {"r²SCAN": 0.4, "PBEsol": 0.9, "RPBE": 1.5, "spread": 1.1}, "perfect crystal": {"r²SCAN": -8.3, "PBEsol": -6.7, "RPBE": -6.5, "spread": 1.8}}}}, "structures": {"of": "O as an interstitial, at the boundary, relaxed in r²SCAN", "cell_A": [[6.0794, 6.0794, 0.0], [-6.0794, 6.0794, 0.0], [-1.2228, -2.4329, 27.4378]], "boundary_at_z_A": 13.72, "symbols": "Ir Ir Ir Ir Ir Ir Ir Ir Ir Ir Ir Ir Ir Ir Ir Ir Ir Ir Ir Ir Ir Ir Ir Ir Ir Ir Ir Ir Ir Ir Ir Ir Ir Ir Ir Ir Ir Ir Ir Ir Ir Ir Ir Ir Ir Ir Ir Ir Ir Ir Ir Ir Ir Ir Ir Ir Ir Ir Ir Ir Ir Ir Ir Ir Ir Ir Ir Ir Ir Ir Ir Ir Ir Ir Ir Ir Ir Ir Ir Ir Ir Ir Ir Ir Ir Ir Ir Ir Ir Ir Ir Ir Ir Ir Ir Ir Ir Ir Ir Ir Ir Ir Ir Ir Ir Ir Ir Ir Ir Ir Ir Ir Ir Ir Ir Ir Ir Ir Ir Ir Ir Ir Ir Ir Ir Ir Ir Ir Ir Ir Ir Ir Ir Ir Ir Ir Ir Ir Ir Ir O", "lowest_form_A": [[-0.0, 0.0, 0.86], [2.44, 1.23, 1.17], [3.64, 4.85, 1.17], [4.85, 2.44, 1.17], [1.23, 3.64, 1.17], [4.26, -0.62, 26.27], [-0.62, 1.84, 26.27], [0.59, -1.84, 26.27], [3.05, 3.05, 26.27], [1.82, 0.61, 26.57], [-0.0, 6.08, 0.86], [2.44, 7.31, 1.17], [3.64, 10.93, 1.17], [4.85, 8.52, 1.17], [1.23, 9.71, 1.17], [4.26, 5.46, 26.27], [-0.62, 7.92, 26.27], [0.59, 4.24, 26.27], [3.05, 9.13, 26.27], [1.82, 6.69, 26.57], [0.61, 1.81, 3.0], [5.48, 4.27, 3.0], [1.81, 5.48, 3.0], [4.27, 0.61, 3.0], [3.04, 3.04, 3.04], [1.2, 3.64, 4.93], [2.44, 1.2, 4.93], [3.64, 4.88, 4.93], [4.88, 2.43, 4.93], [0.0, -0.0, 4.93], [5.46, 4.26, 6.86], [0.63, 1.82, 6.85], [3.04, 3.04, 6.85], [1.82, 5.46, 6.84], [4.26, 0.62, 6.85], [0.0, 0.0, 8.77], [1.22, 3.64, 8.75], [4.87, 2.44, 8.78], [3.65, 4.88, 8.76], [2.44, 1.2, 8.78], [3.04, 3.07, 10.64], [1.82, -0.6, 10.72], [5.48, 4.28, 10.71], [0.6, 1.82, 10.69], [4.27, 0.6, 10.72], [4.86, 2.47, 12.55], [2.4, 1.42, 12.52], [3.64, 4.86, 12.54], [1.22, 3.68, 12.54], [-0.03, -0.02, 12.84], [3.05, 3.07, 14.61], [1.62, 0.64, 14.92], [0.63, 4.25, 14.91], [-0.64, 1.82, 14.91], [4.46, -0.64, 14.92], [4.84, 3.64, 16.73], [1.22, 2.44, 16.76], [3.64, 1.22, 16.72], [2.43, -1.22, 16.72], [-0.03, 0.0, 16.8], [3.03, 3.04, 18.66], [4.24, -0.6, 18.66], [0.6, 4.25, 18.69], [-0.61, 1.82, 18.69], [1.84, 0.6, 18.67], [4.86, 3.65, 20.58], [2.43, -1.22, 20.59], [3.65, 1.23, 20.59], [1.21, 2.42, 20.59], [0.0, -0.01, 20.6], [3.03, 3.04, 22.51], [-0.61, 1.81, 22.51], [0.62, -1.83, 22.51], [4.25, -0.6, 22.51], [1.82, 0.61, 22.52], [4.86, 3.65, 24.4], [2.43, -1.21, 24.44], [3.63, 1.22, 24.45], [1.22, 2.42, 24.45], [0.01, 0.0, 24.45], [0.61, 7.89, 3.0], [5.48, 10.35, 3.0], [1.81, 11.55, 3.0], [4.27, 6.68, 3.0], [3.04, 9.12, 3.04], [1.2, 9.73, 4.93], [2.44, 7.28, 4.93], [3.64, 10.96, 4.93], [4.88, 8.52, 4.93], [0.0, 6.08, 4.93], [5.46, 10.34, 6.85], [0.62, 7.9, 6.86], [3.04, 9.12, 6.85], [1.82, 11.54, 6.85], [4.26, 6.7, 6.84], [-0.0, 6.08, 8.77], [1.21, 9.72, 8.78], [4.87, 8.52, 8.75], [3.64, 10.96, 8.78], [2.43, 7.28, 8.76], [3.04, 9.09, 10.64], [1.81, 5.48, 10.69], [5.48, 10.34, 10.69], [0.6, 7.88, 10.71], [4.27, 6.68, 10.69], [4.87, 8.48, 12.54], [2.45, 7.3, 12.54], [3.68, 10.74, 12.52], [1.23, 9.69, 12.55], [0.04, 6.1, 12.84], [3.02, 9.09, 14.61], [1.81, 6.68, 14.9], [0.57, 10.34, 14.89], [-0.58, 7.89, 14.9], [4.26, 5.48, 14.9], [4.86, 9.72, 16.75], [1.24, 8.52, 16.73], [3.64, 7.3, 16.75], [2.43, 4.85, 16.75], [0.03, 6.08, 16.8], [3.04, 9.12, 18.66], [4.23, 5.47, 18.68], [0.6, 10.33, 18.66], [-0.61, 7.91, 18.66], [1.84, 6.69, 18.69], [4.86, 9.74, 20.59], [2.43, 4.86, 20.6], [3.65, 7.31, 20.6], [1.2, 8.5, 20.59], [-0.01, 6.07, 20.6], [3.02, 9.12, 22.51], [-0.62, 7.89, 22.51], [0.62, 4.25, 22.51], [4.25, 5.48, 22.51], [1.82, 6.69, 22.52], [4.86, 9.72, 24.4], [2.43, 4.87, 24.44], [3.63, 7.3, 24.45], [1.21, 8.5, 24.45], [0.01, 6.08, 24.45], [3.04, 0.0, 13.72]], "top_of_the_easiest_route_A": [[-0.0, 0.0, 0.86], [2.44, 1.23, 1.17], [3.64, 4.85, 1.17], [4.85, 2.44, 1.17], [1.23, 3.64, 1.17], [4.26, -0.62, 26.27], [-0.62, 1.84, 26.27], [0.59, -1.84, 26.27], [3.05, 3.05, 26.27], [1.82, 0.61, 26.57], [-0.0, 6.08, 0.86], [2.44, 7.31, 1.17], [3.64, 10.93, 1.17], [4.85, 8.52, 1.17], [1.23, 9.71, 1.17], [4.26, 5.46, 26.27], [-0.62, 7.92, 26.27], [0.59, 4.24, 26.27], [3.05, 9.13, 26.27], [1.82, 6.69, 26.57], [0.61, 1.81, 2.99], [5.48, 4.27, 2.99], [1.82, 5.47, 2.99], [4.28, 0.6, 2.99], [3.04, 3.04, 3.03], [1.22, 3.64, 4.92], [2.45, 1.2, 4.92], [3.66, 4.87, 4.92], [4.89, 2.43, 4.92], [0.01, -0.0, 4.93], [5.47, 4.25, 6.83], [0.64, 1.81, 6.84], [3.06, 3.03, 6.85], [1.84, 5.45, 6.84], [4.27, 0.6, 6.83], [0.02, -0.01, 8.75], [1.23, 3.64, 8.76], [4.9, 2.41, 8.74], [3.67, 4.86, 8.76], [2.46, 1.19, 8.76], [3.06, 3.01, 10.66], [1.85, -0.63, 10.66], [5.5, 4.2, 10.66], [0.64, 1.82, 10.67], [4.29, 0.59, 10.68], [4.88, 2.41, 12.53], [2.48, 1.22, 12.56], [3.68, 4.82, 12.55], [1.27, 3.68, 12.53], [0.13, -0.32, 12.61], [3.01, 3.03, 14.56], [1.84, 0.6, 14.93], [0.56, 4.27, 14.9], [-0.71, 1.87, 15.15], [4.25, -0.58, 14.9], [4.84, 3.65, 16.73], [1.23, 2.46, 16.77], [3.63, 1.24, 16.75], [2.41, -1.22, 16.75], [-0.02, -0.01, 16.79], [3.02, 3.05, 18.68], [4.22, -0.58, 18.71], [0.59, 4.27, 18.69], [-0.63, 1.85, 18.69], [1.81, 0.62, 18.69], [4.85, 3.66, 20.6], [2.41, -1.2, 20.6], [3.63, 1.24, 20.61], [1.19, 2.43, 20.6], [-0.02, 0.0, 20.61], [3.02, 3.05, 22.52], [-0.62, 1.82, 22.52], [0.6, -1.82, 22.52], [4.24, -0.59, 22.52], [1.81, 0.62, 22.52], [4.85, 3.65, 24.41], [2.42, -1.2, 24.45], [3.62, 1.22, 24.45], [1.21, 2.43, 24.45], [0.0, 0.01, 24.45], [0.61, 7.88, 2.99], [5.48, 10.34, 2.99], [1.82, 11.55, 2.99], [4.28, 6.68, 2.99], [3.05, 9.12, 3.03], [1.22, 9.72, 4.92], [2.45, 7.28, 4.92], [3.66, 10.95, 4.92], [4.89, 8.51, 4.92], [0.01, 6.07, 4.92], [5.48, 10.32, 6.83], [0.64, 7.89, 6.83], [3.06, 9.11, 6.84], [1.84, 11.52, 6.84], [4.28, 6.69, 6.84], [0.03, 6.07, 8.74], [1.22, 9.71, 8.74], [4.9, 8.5, 8.76], [3.67, 10.94, 8.75], [2.46, 7.28, 8.76], [3.06, 9.1, 10.63], [1.86, 5.47, 10.69], [5.51, 10.38, 10.67], [0.63, 7.86, 10.69], [4.32, 6.66, 10.71], [4.81, 8.69, 12.46], [2.5, 7.26, 12.55], [3.64, 10.96, 12.53], [1.3, 9.61, 12.54], [0.03, 6.07, 12.87], [2.98, 9.14, 14.58], [1.78, 6.69, 14.9], [0.57, 10.37, 14.89], [-0.62, 7.9, 14.9], [4.2, 5.48, 14.95], [4.81, 9.8, 16.79], [1.2, 8.52, 16.74], [3.56, 7.31, 16.8], [2.39, 4.87, 16.75], [-0.03, 6.1, 16.78], [3.01, 9.13, 18.69], [4.22, 5.48, 18.68], [0.58, 10.33, 18.68], [-0.63, 7.92, 18.68], [1.79, 6.69, 18.71], [4.84, 9.74, 20.6], [2.41, 4.87, 20.6], [3.63, 7.31, 20.6], [1.19, 8.51, 20.61], [-0.03, 6.08, 20.62], [3.01, 9.13, 22.52], [-0.63, 7.9, 22.52], [0.6, 4.26, 22.52], [4.24, 5.49, 22.52], [1.81, 6.69, 22.52], [4.85, 9.73, 24.41], [2.42, 4.88, 24.45], [3.62, 7.3, 24.45], [1.21, 8.5, 24.45], [0.0, 6.08, 24.46], [-0.28, 1.33, 13.43]]}, "run_times": ["search for forms and paths on the learned potential PET-MAD, 17 runs (108 to 141 atoms): 3 to 772 s each on 8 vCPUs (AMD EPYC, Intel Xeon).", "search for forms and paths on the learned potential PET-MAD (141 atoms): 8,781 s on 16 vCPUs (AMD EPYC).", "r²SCAN relaxations of forms, paths and saddles in the DFT code, 49 runs (140 to 141 atoms): 183 to 1,870 s each on 16 vCPUs (AMD EPYC, Intel Xeon).", "r²SCAN single point, with a search for lower electronic states, in the DFT code, 5 runs (109 to 140 atoms): 42 to 66 s each on one H100.", "PBEsol stresses of the perfect crystal, for its lattice, in the DFT code (1 atoms): 5 s on 16 vCPUs (AMD EPYC).", "PBEsol single point, with a search for lower electronic states, in the DFT code, 4 runs (108 to 140 atoms): 28 to 39 s each on one H100.", "RPBE stresses of the perfect crystal, for its lattice, in the DFT code (1 atoms): 5 s on 16 vCPUs (AMD EPYC).", "RPBE single point, with a search for lower electronic states, in the DFT code, 4 runs (108 to 140 atoms): 30 to 32 s each on one H100.", "r²SCAN single point, with a search for lower electronic states, in the DFT code, 11 runs (108 to 141 atoms): 643 to 1,933 s each on 16 vCPUs (AMD EPYC, AMD EPYC 9755, Intel Xeon, Intel Xeon 6975P-C).", "PBEsol single point, with a search for lower electronic states, in the DFT code, 6 runs (109 to 141 atoms): 147 to 841 s each on 16 vCPUs (AMD EPYC, AMD EPYC 9755, Intel Xeon).", "RPBE single point, with a search for lower electronic states, in the DFT code, 6 runs (109 to 141 atoms): 209 to 1,779 s each on 16 vCPUs (AMD EPYC, AMD EPYC 9755, Intel Xeon).", "r²SCAN single point, with a search for lower electronic states, in the DFT code, 2 runs (108 to 140 atoms): 49 to 59 s each on one H200.", "r²SCAN relaxations of forms, paths and saddles in the DFT code, 5 runs (108 to 109 atoms): 278 to 2,405 s each on 8 vCPUs (AMD EPYC, Intel Xeon).", "PBEsol single point, with a search for lower electronic states, in the DFT code (108 atoms): 22 s on one H200.", "RPBE single point, with a search for lower electronic states, in the DFT code (108 atoms): 22 s on one H200."]}